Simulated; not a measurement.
{"material": "C2/m CuAl(001) on Pnnm FeAs₂(101)", "family": "metals on semiconductors and insulators", "design": {"substrate": "FeAs2", "film": "CuAl", "fit": 1}, "method": "One abrupt interface between two stoichiometric slabs in vacuum, at 0 K, with the film strained to the substrate. Indices are on the axes of each space group's standard setting. Each crystal was relaxed beforehand in r²SCAN+rVV10 in VASP. The learned potential PET-MAD ranked its faces and endings, and with D3 chose the arrangement, and but for magnetic metals and some other magnets set the film's thinning and inner displacements and each slab's far face, which DFT holds as they are. r²SCAN+rVV10 in our DFT code (PAW, 480 eV, dipole correction) relaxed up to 6 Å on each side of the interface, and the same atoms of each slab alone, for up to three pairs of endings. The values are those of the pair with the highest work of separation less the cost of its two cuts, which is the potential's less what the bare slabs gain in DFT. Band edges are those of the unstrained bulk crystals in HSE06, plus any spin–orbit shift from r²SCAN in VASP, lined up by the atoms' potentials in each slab's middle, and followed to the interface along any field there.", "check_against_measurements": {"summary": "The barriers were compared with published measurements on 249 pairs, whatever face was measured and with a pair's two barriers related by its measured gap, and were 0.45 eV off for electrons and 0.53 for holes (root mean square), with the largest misses on wide gaps. Their differences between two substrates under one metal beat predicting none, though for electrons only narrowly without the gaps of over 5 eV, but those between two metals on one substrate didn't: they were 0.44 eV off against 0.38, though 70% of those measured at 0.2 eV or more had the right sign. The works were compared with those of 62 pairs, mostly from liquid drops on ceramics or glass and then raised by 28% (the median by which the solid metals' calculated surface energies exceed their liquids' measured surface tensions), and were 0.76 J/m² too high on average, most of all on nitrides, SiC and diamond, and their differences were worse than predicting none (1.04 against 0.54 J/m²). The dipole is unchecked. Where two metals' barriers were calculated to differ by 0.65 eV or more, the measured difference was typically a third of that, so a ranking of metals is the calculation's, and may not hold in real contacts. The 25 electron barriers that were calculated at 0.6 eV or less, with 1.5 eV or more for holes, were 0.5 eV too low on average. About a fifth of the library was added after this comparison: most of its magnets, ordered alloys and semimetals, every crystal of over 24 atoms, and those with Pr, Nd or a noble gas. Eleven electron barriers with those metals, seven of them Cr's, were then 0.77 eV off, or 0.43 without Cr on BN, which was 2.2 eV too low. Three more were stopped unfinished.", "properties": {"electron barrier": {"bar": "missed, with an error in a change of substrate of 0.63 eV, against a bar of 0.40 and 1.31 for predicting no change", "least_change_taken_as_resolved": "0.65 eV"}, "hole barrier": {"bar": "missed, with an error in a change of substrate of 0.80 eV, against a bar of 0.40 and 1.71 for predicting no change", "least_change_taken_as_resolved": "0.8 eV"}}, "failed": {"a barrier's change between two metals on one substrate": "an error of 0.44 eV, against a bar of 0.40 and 0.38 for predicting no change", "work of separation": "an error in a change of 1.04 J/m², against a bar of 0.45 and 0.54 for predicting no change"}}, "known_limit": "Against measurements of liquid metals on crystals with a gap, this method's works of separation did worse than predicting no change. They are those of ideal, clean faces, and can be many times the measured ones, above all on diamond, SiC and nitrides.", "warnings": ["FeAs₂ is taken to have no magnetic order, and so has no spin here, whether or not r²SCAN would give it a moment.", "Nothing tests how far the two crystals would react in time, or whether this interface could be grown. Other faces, endings or oxygen contents can give very different values."], "caution": "Some of these results are doubtful; see the notes after them.", "substrate": {"formula": "FeAs2", "space_group": "Pnnm", "lattice_lengths_A": [5.241, 5.952, 2.864], "face": "(101)", "cells_in_the_ending": 1, "outer_planes_before_relaxing": "As₂, Fe₂ at 0.4 Å, As₂ at 0.9 Å, As₂ at 2.5 Å", "on_the_relaxed_bare_face": "each element's outermost atom lies at a depth of 0.0 Å for As and 0.5 Å for Fe", "hse06_gap_eV": 1.32, "r2scan_rvv10_gap_without_spin_orbit_coupling_eV": 0.52, "spin_orbit_coupling_included": true, "bare_ionisation_energy_eV": 5.38, "bare_electron_affinity_eV": 4.06}, "film": {"formula": "CuAl", "space_group": "C2/m", "lattice_lengths_A": [11.932, 4.062, 6.834], "face": "(001)", "cells_in_the_ending": 1, "outer_planes_before_relaxing": "Cu₂, Al₂ at 1.4 Å, Al at 1.7 Å, Cu₂ at 3.0 Å", "on_the_relaxed_bare_face": "each element's outermost atom lies at a depth of 0.0 Å for Cu and 1.2 Å for Al", "note": "The lattice lengths are the unstrained crystal's, and the bare levels the strained film's.", "bare_work_function_eV": 4.43}, "fit": "3 cells of CuAl(001) on 2 of FeAs₂(101), with [130] along [1-1-1], in 71.1 Å² and 198 atoms; the film is strained by −0.2% and −2.0% in the plane and +0.9% along its normal", "values": {"electron_barrier_eV": 0.81, "hole_barrier_eV": 0.51, "work_of_separation_J_per_m2": 2.24, "shortest_distance_across_A": 2.32, "interface_dipole_eV": -0.45}, "standard_errors": {"work_of_separation_J_per_m2": 0.01, "electron_barrier_eV": 0.02, "hole_barrier_eV": 0.02, "interface_dipole_eV": 0.23, "shortest_distance_across_A": 0.02}, "definitions": {"electron_barrier_eV": "The substrate's conduction edge less the Fermi level.", "hole_barrier_eV": "The Fermi level less the substrate's valence edge.", "work_of_separation_J_per_m2": "The energy to part the interface into two relaxed slabs, with the film still strained.", "shortest_distance_across_A": "The shortest distance between an atom of the substrate and one of the film.", "interface_dipole_eV": "How far joining raises the film's levels against the substrate's, from where a common vacuum level puts them.", "standard_errors": "Rough allowances for tied endings, a field in a slab, charge in r²SCAN's bands or a semimetal's gap on the k-mesh. They aren't statistical, and leave out the method's own error."}, "search": ["the learned potential PET-MAD, with D3's dispersion, relaxed 40 placings of 3 pairs of endings, and has a work of separation of 2.30 J/m² for this one", "FeAs₂ ends, before relaxing and in one cell of its face, in As₂, Fe₂ at 0.4 Å, As₂ at 0.9 Å, As₂ at 2.5 Å", "CuAl ends, before relaxing and in one cell of its face, in Cu₂, Al₂ at 1.4 Å, Al at 1.7 Å, Cu₂ at 3.0 Å"], "other_endings": ["in the same DFT with CuAl ending in CuAl₂, Cu₂ at 1.3 Å, Al₂ at 2.7 Å, which ranks 0.01 J/m² behind: electron barrier 0.77 eV, hole barrier 0.55 eV, dipole −0.91 eV and work of separation 2.24 J/m², with a bare work function of 3.92 eV for CuAl and Cu–As nearest across (its joined cell's furthest atom, of Al, moved 0.63 Å; less sure, for a field in a slab and states deep in a bare slab's gap)", "in the same DFT with CuAl ending in Cu₂, CuAl₂ at 1.3 Å, Cu₂ at 2.7 Å, which ranks 0.09 J/m² behind: electron barrier 0.82 eV, hole barrier 0.50 eV, dipole −0.08 eV and work of separation 2.27 J/m², with a bare work function of 4.81 eV for CuAl and Cu–As nearest across (its joined cell's furthest atom, of Cu, moved 0.30 Å; less sure, for states deep in a bare slab's gap)", "another pair of endings ties with the first, in this ranking or in the potential's alone, so its values could have come first"], "bonding": "shortest distance across 2.32 Å (Cu–As, the film's atom first); contacts within 1.17 times their covalent radii and 0.7 Å of both atoms' shortest: Cu–As 14.1 per nm² at 2.32–2.85 Å, Cu–Fe 9.8 per nm² at 2.39–3.04 Å, Al–As 1.4 per nm² at 2.75 Å", "structure": {"cell_A": [[5.952, 5.972, 0.0], [-5.952, 5.972, 0.0], [0.0, 0.0, 51.2]], "symbols": "As As Fe Fe As As As As Fe Fe As As As As Fe Fe As As As As Fe Fe As As As As Fe Fe As As As As Fe Fe As As As As Fe Fe As As As As Fe Fe As As As As Fe Fe As As As As Fe Fe As As As As Fe Fe As As As As Fe Fe As As As As Fe Fe As As As As Fe Fe As As As As Fe Fe As As As As Fe Fe As As As As Fe Fe As As As As Fe Fe As As Al Cu Al Cu Cu Al Al Al Cu Cu Al Cu Al Cu Cu Al Al Al Cu Cu Al Cu Al Cu Cu Al Al Al Cu Cu Al Cu Al Cu Cu Al Al Al Cu Cu Al Cu Al Cu Cu Al Al Al Cu Cu Al Cu Al Cu Cu Al Al Al Cu Cu Al Cu Al Cu Cu Al Al Al Cu Cu Al Cu Al Cu Cu Al Al Al Cu Cu Al Cu Al Cu Cu Al Al Al Cu Cu", "substrate_atoms": 108, "positions_from_the_learned_potential_A": [[2.11, 4.21, 6.67], [0.87, 1.22, 6.67], [0.06, 5.09, 7.1], [-3.03, 8.07, 7.1], [3.81, 5.94, 7.24], [-0.83, 8.93, 7.25], [2.16, 2.83, 9.11], [0.82, 5.81, 9.11], [-0.01, 3.64, 9.55], [-2.96, 6.62, 9.55], [3.81, 4.5, 9.95], [-0.83, 7.48, 9.95], [-3.79, 7.42, 11.59], [0.82, 4.43, 11.59], [-0.0, 2.27, 12.04], [2.98, 5.25, 12.04], [-2.16, 9.06, 12.48], [-0.82, 6.07, 12.48], [-3.79, 6.04, 14.1], [0.82, 3.06, 14.1], [-0.0, 0.89, 14.55], [2.98, 3.88, 14.55], [-2.16, 7.69, 15.0], [-0.82, 10.67, 15.0], [2.16, 4.67, 16.61], [0.82, 1.68, 16.61], [-0.0, 5.49, 17.06], [-2.98, 8.48, 17.06], [-2.16, 6.31, 17.51], [-0.82, 9.3, 17.51], [2.16, 3.3, 19.13], [-5.13, 6.28, 19.13], [0.0, 4.12, 19.57], [-2.98, 7.11, 19.57], [3.79, 4.94, 20.02], [-0.82, 7.93, 20.02], [-3.79, 7.9, 21.64], [0.82, 4.91, 21.64], [-0.0, 2.75, 22.09], [2.98, 5.73, 22.09], [-2.16, 9.54, 22.54], [-0.82, 6.55, 22.54], [-3.8, 6.54, 24.12], [0.82, 3.53, 24.15], [0.0, 1.39, 24.6], [2.97, 4.37, 24.58], [-2.16, 8.16, 25.0], [5.14, 5.19, 25.0], [2.13, 5.06, 26.77], [0.86, 2.11, 26.76], [0.0, 11.88, 27.03], [-2.94, 8.92, 26.98], [-2.16, 6.77, 27.6], [-0.92, 9.79, 27.46], [-3.84, 4.21, 6.67], [0.87, 7.19, 6.67], [0.06, 11.06, 7.1], [2.92, 8.07, 7.1], [-2.14, 5.94, 7.24], [-0.83, 2.96, 7.25], [2.16, 8.8, 9.11], [-5.13, 5.81, 9.11], [-0.01, 9.61, 9.55], [2.99, 6.62, 9.55], [-2.15, 4.5, 9.95], [-0.83, 1.51, 9.95], [2.16, 7.42, 11.59], [0.82, 10.4, 11.59], [0.0, 8.24, 12.04], [-2.98, 5.25, 12.04], [-2.16, 3.09, 12.48], [5.13, 6.07, 12.48], [2.16, 6.04, 14.1], [0.82, 9.03, 14.1], [0.0, 6.86, 14.55], [-2.98, 3.88, 14.55], [3.79, 7.69, 15.0], [-0.82, 4.7, 15.0], [-3.79, 4.67, 16.61], [0.82, 7.66, 16.61], [-0.0, 11.46, 17.06], [2.98, 8.48, 17.06], [3.79, 6.31, 17.51], [-0.82, 3.33, 17.51], [2.16, 9.27, 19.13], [0.82, 6.28, 19.13], [0.0, 10.09, 19.57], [2.98, 7.11, 19.57], [-2.16, 4.94, 20.02], [-0.82, 1.95, 20.02], [2.16, 7.9, 21.64], [0.82, 10.88, 21.64], [0.0, 8.72, 22.09], [-2.98, 5.73, 22.09], [-2.16, 3.57, 22.54], [5.13, 6.55, 22.54], [2.16, 6.52, 24.17], [0.82, 9.5, 24.14], [0.01, 7.36, 24.58], [-2.98, 4.36, 24.58], [-2.17, 2.21, 25.11], [-0.81, 5.18, 25.04], [-3.82, 5.11, 26.62], [0.81, 8.09, 26.77], [-0.03, 5.96, 27.01], [2.98, 8.94, 27.19], [3.89, 6.77, 27.58], [-0.82, 3.81, 27.59], [0.08, 7.2, 44.53], [-1.33, 5.21, 44.51], [3.23, 5.21, 44.39], [0.87, 5.2, 43.35], [2.41, 7.19, 43.28], [-1.43, 5.2, 42.0], [0.57, 7.19, 41.76], [2.55, 5.2, 41.5], [-1.3, 7.2, 40.29], [0.3, 5.2, 40.24], [3.94, 7.2, 38.98], [2.5, 5.2, 38.96], [1.06, 7.2, 38.94], [-1.25, 7.19, 37.68], [0.36, 5.21, 37.59], [2.46, 5.19, 36.36], [-1.51, 5.21, 36.13], [0.49, 7.21, 35.9], [2.58, 7.19, 34.67], [4.2, 5.21, 34.58], [1.88, 5.2, 33.35], [0.44, 7.2, 33.32], [-0.99, 5.21, 33.29], [2.62, 7.2, 32.04], [4.25, 5.2, 31.97], [0.37, 7.21, 30.77], [2.37, 5.23, 30.54], [-1.57, 5.24, 30.34], [0.45, 5.12, 29.21], [2.0, 7.15, 28.97], [0.08, 3.21, 44.53], [4.62, 7.2, 44.51], [-2.72, 7.2, 44.39], [0.87, 1.22, 43.35], [2.41, 3.21, 43.28], [4.52, 7.19, 42.0], [0.57, 3.21, 41.76], [-3.41, 7.19, 41.5], [-1.3, 3.21, 40.29], [0.3, 1.22, 40.24], [-2.01, 9.19, 38.98], [-3.45, 7.19, 38.96], [1.06, 3.21, 38.94], [-1.25, 3.21, 37.68], [0.36, 1.23, 37.59], [-3.5, 7.18, 36.36], [4.45, 7.2, 36.13], [0.49, 3.23, 35.9], [2.58, 3.21, 34.67], [-1.75, 7.2, 34.58], [-4.07, 7.19, 33.32], [0.44, 3.21, 33.31], [-0.99, 1.22, 33.3], [2.64, 3.21, 32.01], [-1.72, 7.21, 31.99], [0.32, 3.14, 30.77], [-3.5, 7.19, 30.4], [4.35, 7.11, 30.32], [0.43, 1.22, 29.11], [2.13, 3.25, 29.17], [0.08, 11.18, 44.53], [-1.33, 9.19, 44.51], [-2.72, 3.21, 44.39], [0.87, 9.19, 43.35], [-3.54, 5.2, 43.28], [-1.43, 9.19, 42.0], [0.57, 11.18, 41.76], [2.55, 9.18, 41.5], [4.65, 5.21, 40.29], [0.3, 9.19, 40.24], [-2.01, 5.21, 38.98], [2.5, 9.19, 38.96], [-4.89, 5.21, 38.94], [4.7, 5.2, 37.68], [0.36, 9.2, 37.59], [2.46, 9.17, 36.36], [-1.51, 9.19, 36.13], [0.49, 11.19, 35.9], [-3.37, 5.2, 34.67], [-1.75, 3.22, 34.58], [1.87, 9.19, 33.32], [0.45, 11.18, 33.32], [-0.99, 9.19, 33.29], [-3.33, 5.21, 32.03], [-1.75, 3.21, 32.02], [0.41, 11.19, 30.75], [2.54, 9.17, 30.35], [-1.56, 9.22, 30.26], [0.57, 9.2, 29.17], [-3.77, 5.22, 28.99]], "relaxed_positions_A": [[2.11, 4.21, 6.67], [0.87, 1.22, 6.67], [0.06, 5.09, 7.1], [-3.03, 8.07, 7.1], [3.81, 5.94, 7.24], [-0.83, 8.93, 7.25], [2.16, 2.83, 9.11], [0.82, 5.81, 9.11], [-0.01, 3.64, 9.55], [-2.96, 6.62, 9.55], [3.81, 4.5, 9.95], [-0.83, 7.48, 9.95], [-3.79, 7.42, 11.59], [0.82, 4.43, 11.59], [0.0, 2.27, 12.04], [2.98, 5.25, 12.04], [-2.16, 9.06, 12.48], [-0.82, 6.07, 12.48], [-3.79, 6.04, 14.1], [0.82, 3.06, 14.1], [0.0, 0.89, 14.55], [2.98, 3.88, 14.55], [-2.16, 7.69, 15.0], [-0.82, 10.67, 15.0], [2.16, 4.67, 16.61], [0.82, 1.68, 16.61], [0.0, 5.49, 17.06], [-2.98, 8.48, 17.06], [-2.16, 6.31, 17.51], [-0.82, 9.3, 17.51], [2.16, 3.3, 19.13], [-5.13, 6.28, 19.13], [0.0, 4.12, 19.57], [-2.98, 7.11, 19.57], [3.79, 4.94, 20.02], [-0.82, 7.93, 20.02], [-3.79, 7.9, 21.64], [0.82, 4.91, 21.64], [0.0, 2.75, 22.09], [2.98, 5.73, 22.09], [-2.16, 9.54, 22.54], [-0.82, 6.55, 22.54], [-3.79, 6.53, 24.13], [0.83, 3.53, 24.15], [0.02, 1.39, 24.62], [2.98, 4.36, 24.59], [-2.14, 8.16, 24.99], [5.15, 5.19, 25.0], [2.17, 5.05, 26.75], [0.89, 2.1, 26.76], [0.03, 11.87, 27.05], [-2.89, 8.91, 27.03], [-2.11, 6.76, 27.51], [-0.87, 9.79, 27.44], [-3.84, 4.21, 6.67], [0.87, 7.19, 6.67], [0.06, 11.06, 7.1], [2.92, 8.07, 7.1], [-2.14, 5.94, 7.24], [-0.83, 2.96, 7.25], [2.16, 8.8, 9.11], [-5.13, 5.81, 9.11], [-0.01, 9.61, 9.55], [2.99, 6.62, 9.55], [-2.15, 4.5, 9.95], [-0.83, 1.51, 9.95], [2.16, 7.42, 11.59], [0.82, 10.4, 11.59], [0.0, 8.24, 12.04], [-2.98, 5.25, 12.04], [-2.16, 3.09, 12.48], [5.13, 6.07, 12.48], [2.16, 6.04, 14.1], [0.82, 9.03, 14.1], [0.0, 6.86, 14.55], [-2.98, 3.88, 14.55], [3.79, 7.69, 15.0], [-0.82, 4.7, 15.0], [-3.79, 4.67, 16.61], [0.82, 7.66, 16.61], [0.0, 11.46, 17.06], [2.98, 8.48, 17.06], [3.79, 6.31, 17.51], [-0.82, 3.33, 17.51], [2.16, 9.27, 19.13], [0.82, 6.28, 19.13], [0.0, 10.09, 19.57], [2.98, 7.11, 19.57], [-2.16, 4.94, 20.02], [-0.82, 1.95, 20.02], [2.16, 7.9, 21.64], [0.82, 10.88, 21.64], [0.0, 8.72, 22.09], [-2.98, 5.73, 22.09], [-2.16, 3.57, 22.54], [5.13, 6.55, 22.54], [2.17, 6.51, 24.18], [0.83, 9.5, 24.14], [0.02, 7.35, 24.58], [-2.96, 4.36, 24.6], [-2.15, 2.2, 25.09], [-0.8, 5.17, 25.02], [-3.81, 5.08, 26.63], [0.85, 8.07, 26.76], [-0.0, 5.95, 27.01], [3.01, 8.94, 27.16], [3.91, 6.78, 27.64], [-0.77, 3.8, 27.58], [-0.06, 7.18, 44.65], [-1.47, 5.19, 44.62], [3.09, 5.19, 44.51], [0.73, 5.19, 43.47], [2.28, 7.18, 43.4], [-1.57, 5.19, 42.12], [0.44, 7.18, 41.88], [2.41, 5.19, 41.62], [-1.43, 7.18, 40.41], [0.17, 5.19, 40.36], [3.81, 7.18, 39.1], [2.37, 5.19, 39.08], [0.92, 7.18, 39.05], [-1.39, 7.18, 37.79], [0.23, 5.2, 37.71], [2.32, 5.18, 36.48], [-1.64, 5.19, 36.25], [0.35, 7.2, 36.01], [2.44, 7.17, 34.78], [4.06, 5.2, 34.69], [1.78, 5.18, 33.41], [0.32, 7.19, 33.39], [-1.14, 5.2, 33.4], [2.51, 7.18, 32.12], [4.18, 5.17, 32.0], [0.27, 7.2, 30.77], [2.27, 5.2, 30.57], [-1.7, 5.25, 30.38], [0.34, 5.15, 29.26], [1.95, 7.12, 28.97], [-0.06, 3.2, 44.65], [4.48, 7.18, 44.62], [-2.86, 7.18, 44.51], [0.73, 1.21, 43.47], [2.28, 3.2, 43.4], [4.39, 7.18, 42.12], [0.44, 3.2, 41.88], [-3.54, 7.18, 41.62], [-1.43, 3.2, 40.41], [0.17, 1.21, 40.36], [-2.15, 9.17, 39.1], [-3.59, 7.18, 39.08], [0.92, 3.2, 39.05], [-1.39, 3.19, 37.79], [0.23, 1.22, 37.71], [-3.63, 7.17, 36.48], [4.31, 7.18, 36.25], [0.35, 3.22, 36.01], [2.44, 3.19, 34.78], [-1.89, 7.19, 34.69], [-4.17, 7.19, 33.4], [0.32, 3.2, 33.4], [-1.14, 1.2, 33.41], [2.52, 3.2, 32.1], [-1.82, 7.21, 32.03], [0.21, 3.16, 30.8], [-3.61, 7.19, 30.45], [4.25, 7.1, 30.36], [0.34, 1.21, 29.13], [1.97, 3.25, 29.13], [-0.06, 11.17, 44.65], [-1.47, 9.18, 44.62], [-2.86, 3.2, 44.51], [0.73, 9.17, 43.47], [-3.67, 5.19, 43.4], [-1.57, 9.17, 42.12], [0.44, 11.16, 41.88], [2.41, 9.17, 41.62], [4.52, 5.19, 40.41], [0.17, 9.17, 40.36], [-2.15, 5.19, 39.1], [2.37, 9.17, 39.08], [-5.03, 5.19, 39.05], [4.56, 5.19, 37.79], [0.23, 9.18, 37.71], [2.32, 9.16, 36.48], [-1.64, 9.18, 36.25], [0.35, 11.18, 36.01], [-3.51, 5.18, 34.78], [-1.89, 3.21, 34.69], [1.78, 9.17, 33.4], [0.32, 11.17, 33.41], [-1.14, 9.18, 33.39], [-3.45, 5.2, 32.14], [-1.84, 3.19, 32.08], [0.34, 11.16, 30.76], [2.46, 9.18, 30.41], [-1.71, 9.21, 30.17], [0.5, 9.17, 29.2], [-3.84, 5.22, 28.99]], "largest_force_eV_per_A": 0.026}, "notes_on_the_results": {"warnings": ["Alone, the slab of FeAs₂ has states deep in its gap, as a face that isn't fully reconstructed does. Its bare levels, the dipole and the work may therefore be far from a real surface's, and so may the line-up where the crystals hardly bond."]}, "run_times": ["structure search with the learned potential PET-MAD and D3 (198 atoms): 444 s on 16 vCPUs (Intel Xeon).", "r²SCAN+rVV10 potentials and edges of a bulk crystal in our DFT code (6 atoms): 11 s on 16 vCPUs (AMD EPYC).", "HSE06 band edges of a bulk crystal in our DFT code (6 atoms): 8 s on 16 vCPUs (AMD EPYC).", "r²SCAN+rVV10 relaxation of a slab in our DFT code, 7 runs (90 to 198 atoms): 57 to 1,145 s each on 16 vCPUs (AMD EPYC).", "r²SCAN+rVV10 single point of a slab in our DFT code, 7 runs (90 to 198 atoms): 85 to 1,286 s each on 16 vCPUs (AMD EPYC, Intel Xeon)."]}